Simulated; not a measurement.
{"film": "amorphous In–Sn oxide (In:Sn = 9:1)", "defect": "an oxygen vacancy", "series": "Oxygen vacancies in amorphous In–Sn oxide (In:Sn = 9:1), from site to site", "method": "Plane-wave PAW DFT in our DFT code, at the one k-point (¼, ¼, ¼) and at the film's own fixed lattice. r²SCAN found the structures, with the middle of a smooth cutoff at 330 eV in the searches and then at 540 eV. HSE06, DD-PBE0 and HISS are single points at those structures, at 510 eV. DD-PBE0 has 1/ε∞ = 0.242 of exact exchange, by the film's calculated ε∞, and HISS is a double range-separated hybrid. An even number of electrons was relaxed without spin, and then tested for a lower magnetic state in r²SCAN, but in the hybrids only at saddles with a narrow gap. \"HSE06, relaxed\" is no single point, but has each structure converged again in HSE06. At each charge DFT relaxed starting structures about the site, and for a full shell that stayed there a learned potential proposed more. The lowest form at the site was taken, which needn't be the lowest in the cell. Where hops were searched, it then settled, step by step, into any lower minimum that it reaches with its electrons kept, either over less than 0.2 eV or, if that minimum is no hop away, by a way no higher than its lowest hop. Values are for the settled form unless they say otherwise. A vacancy lies at that O site of the perfect film which is left over when all O are matched to those by the least movement, so it can move while trapped electrons stay on some of the same metals. An ionised one often settles at another site, and its main level then includes that move. Annealing, which wasn't done, would let an ionised one find lower sites and the glass close up further about it, and so raise its levels. Where no other start held two electrons, some moved metals or an O by 1 to 3 Å to make room for them, and how fast such a form arises is unknown. A hop moves an O or H by over 1.5 Å to another site, or changes what an H is bonded to. It keeps any trapped electrons at every minimum and saddle on its way, and in r²SCAN has a barrier back of at least 0.15 eV. Its barrier is r²SCAN's highest saddle over the start, with no zero-point energy or correction for images. Where it has several, those within 0.1 eV of that one were tested too, and some lower ones, as where its prefactor is large. Its rate adds the waiting time over any of them that lengthens the wait by a quarter or more in some method. An untested one may still be the slowest. A rate is along that one way, and counts no time in any minimum but the start. A hop's end may fall further. A single hop may be undone, so these aren't the activation energies of diffusion. Climbing-image nudged elastic bands (NEBs) ran towards the likeliest neighbouring minima. A saddle was sought at each hump, and any that converged was relaxed down both sides, until saddles, or NEBs with no hump, joined the two ends, or a few rounds had run. The lowest hops found are given, with each sort of end in turn. Rates are from harmonic transition-state theory with quantum modes and no thermal expansion, times Skodje and Truhlar's tunnelling factor for a parabolic barrier. A prefactor is one saddle's rate divided by exp(−barrier/kT), so it includes the zero-point energy, which the barrier leaves out. Every method's rate has r²SCAN's prefactor, in which any other mode within 15 cm⁻¹ of zero counts as 15. The modes are the whole cell's, at the lower cutoff. Structures and charges are r²SCAN's. A metal counts as bonded to O and to H within 2.65 and 2.45 Å for In and 2.6 and 2.35 Å for Sn. A bond to O is broken or made if it passes that by 0.15 Å on both sides. Coordinates are in Å from the O, the vacant site, the H or the middle of two H.", "film's_making": "The film is modelled by 6 cubic and periodic cells of 153 atoms, with no surface and no hydrogen of their own. They're fully oxidised (In at +3, Sn at +4), so no cation dopes them, and they have no carriers. A learned potential cooled each from a melt, at 30 K/ps from 1,900 to 700 K, at no pressure. Its cations began mixed at random, and cells so small can't show whether they would separate. 6 more of this film's cells were dropped for beginning to crystallise. r²SCAN relaxed the cells to zero pressure, though a cube keeps a shear stress, mostly of 1 to 2 GPa, and aged them: it put a vacancy (neutral, and +2) or a proton at each O, or a hydride beside each metal atom, relaxed, undid that and relaxed again, and kept forms that were over 0.04 eV lower with no O–O or metal–metal bond. A wider search can still find lower ones. A sputtered or ALD film isn't made so, and its structure may differ.", "known_errors": "A random sample of defects was repeated, across some tens of amorphous oxides of In or Sn with various other cations. At the same structures, 55 r²SCAN barriers differed in VASP by 0.04 eV (root mean square; 5% of their mean). Against the RPA at the same structures, 227 barriers differed by 14% of their mean in r²SCAN, 8% in HSE06, 7% in DD-PBE0 and 18% in HISS (root mean squares). On average r²SCAN's were 7% lower, and HISS's 7% higher. The following tests are of the same methods in amorphous In–Ga–Zn oxides, and not in this film. At 34 sites r²SCAN's search was repeated with twice the effort and another seed. Of their 50 lowest barriers, 37 stayed within 0.05 eV. The rest moved by a median of 24%, and three several-fold, mostly as the defect began in another form. At the full cutoff and with opposite finite differences, 12 hops' r²SCAN prefactors moved by 0.08 of a decade (root mean square; 20%), but the harmonic approximation itself wasn't tested. Converged again in cells eight times as large, in r²SCAN at the lower cutoff, 61 barriers moved by 0.10 eV (root mean square; 12% of their mean), and most where the defect rearranges the film widely. Nine more had saddles whose filled level lay over r²SCAN's conduction edge or within 0.3 eV of it, and at least four of those ionised. Even with their electrons kept at the defect, the nine fell by 25% on average (17% in HSE06 at those structures), and two by over 75%. ", "lab_check": "Nothing that this method gives for defects in this film has been checked against measurements. Against six measured amorphous oxides with Sn or Mg, HSE06's gaps were on average 31% too narrow, and HISS's and DD-PBE0's 12 and 15% off (root mean squares). What follows is of the same method in oxides of In, Ga and Zn alone. We found no measured barrier or rate that is known to be this defect's, so these values are unchecked. Models of films' anneals and transistors' drift that were built on like calculations have missed their tests against measurements.", "cell": {"atoms": "In54 Sn6 O93", "side_Å": 12.64, "film's_density_g/cm³": 6.94}, "site": "cell 6, site 152 (In2Sn), an O that was chosen at random, apart from its cell's others", "charges": [{"charge": "+2", "start": {"vacant_O_site_in_the_perfect_film,_which_isn't_the_chosen_one": {"its_metals_(and_how_many_O_each_has)": "In at 2.16 Å (5 O), In at 2.17 Å (6 O), In at 2.18 Å (6 O)", "Bader_charge_e": -1.29, "electron's_potential_energy_over_the_mean_at_O_eV": 0.91}}, "search": "11 relaxations at neighbouring places, 20 NEBs and 14 saddles", "hops": [{"hop": "the vacancy moves", "saddles_on_the_way": 1, "film's_change": {"furthest_move": "O by 2.33 Å", "move_over_0.5_Å": "3 O and 3 In", "bonds_broken": "8 In–O", "bonds_made": "4 In–O"}, "saddle": {"its_unstable_mode_moves_most": "O", "moving_O's_metals": "In at 1.99 Å (5 O), In at 2.03 Å (6 O)", "atoms_within_3.5_Å_of_the_moving_O_xyz": "O 0.00 0.00 0.00; In 1.13 -1.61 0.31; In -0.60 0.58 -1.85; O 2.14 0.61 1.21; In 0.47 1.20 2.35; In 1.87 2.01 -0.32; O 0.13 2.56 -1.32; O -2.41 1.40 -0.89; O -0.76 -1.52 -2.58; O -2.73 -1.73 0.23; O -0.23 -3.09 0.99; O -0.57 2.84 1.56; O -0.36 -0.43 3.26", "imaginary_wavenumber_cm⁻¹": 71}, "end": {"metals_about_the_emptied_site": "In4"}, "end_over_the_start_eV": {"r²SCAN": 0.79, "HSE06": 0.86, "DD-PBE0": 0.85, "HISS": 1.05, "HSE06, relaxed": 0.83}, "barrier_eV": {"r²SCAN": 1.04, "HSE06": 1.02, "DD-PBE0": 1.02, "HISS": 1.11, "HSE06, relaxed": 1.0}, "barrier's_range_across_methods": {"eV": 0.1, "percent_of_their_mean": 10}, "zero-point_change_eV": -0.03, "rates": {"100 °C": {"prefactor_THz": 490.0, "log10_of_the_rate_per_second": {"r²SCAN": 0.7, "HSE06": 0.9, "DD-PBE0": 0.9, "HISS": -0.3, "HSE06, relaxed": 1.1}, "range_in_decades": 1.4}, "250 °C": {"prefactor_THz": 490.0, "log10_of_the_rate_per_second": {"r²SCAN": 4.7, "HSE06": 4.8, "DD-PBE0": 4.9, "HISS": 4.0, "HSE06, relaxed": 5.0}, "range_in_decades": 1.0}, "400 °C": {"prefactor_THz": 490.0, "log10_of_the_rate_per_second": {"r²SCAN": 6.9, "HSE06": 7.0, "DD-PBE0": 7.1, "HISS": 6.4, "HSE06, relaxed": 7.2}, "range_in_decades": 0.8}}}, {"hop": "the vacancy moves", "saddles_on_the_way": 1, "film's_change": {"furthest_move": "O by 1.87 Å", "move_over_0.5_Å": "3 O and 3 In", "bonds_broken": "6 In–O", "bonds_made": "2 In–O"}, "saddle": {"its_unstable_mode_moves_most": "O", "moving_O's_metals": "In at 2.02 Å (5 O), In at 2.17 Å (6 O)", "atoms_within_3.5_Å_of_the_moving_O_xyz": "O 0.00 0.00 0.00; In 2.01 0.16 -0.21; In -1.14 -1.16 -1.44; O -2.67 -0.19 -0.33; In -0.05 2.03 -1.85; In 0.53 -0.94 2.67; O -0.24 0.17 -2.94; O 2.45 -0.77 1.66; O 2.04 1.54 -1.78; O 0.24 1.34 2.93; O -1.68 -2.84 0.03; O 2.46 2.00 0.92; O 2.68 -1.15 -1.72; O 0.12 -2.82 -1.89; O -1.57 -0.85 3.00; In -2.89 -1.50 1.28", "imaginary_wavenumber_cm⁻¹": 158}, "end": {"metals_about_the_emptied_site": "In4"}, "end_over_the_start_eV": {"r²SCAN": 1.01, "HSE06": 0.97, "DD-PBE0": 0.97, "HISS": 0.99, "HSE06, relaxed": 0.96}, "barrier_eV": {"r²SCAN": 1.17, "HSE06": 1.19, "DD-PBE0": 1.19, "HISS": 1.29, "HSE06, relaxed": 1.19}, "barrier's_range_across_methods": {"eV": 0.12, "percent_of_their_mean": 10}, "zero-point_change_eV": -0.01, "rates": {"100 °C": {"prefactor_THz": 39.0, "log10_of_the_rate_per_second": {"r²SCAN": -2.2, "HSE06": -2.5, "DD-PBE0": -2.5, "HISS": -3.8, "HSE06, relaxed": -2.4}, "range_in_decades": 1.6}, "250 °C": {"prefactor_THz": 41.0, "log10_of_the_rate_per_second": {"r²SCAN": 2.4, "HSE06": 2.1, "DD-PBE0": 2.2, "HISS": 1.2, "HSE06, relaxed": 2.2}, "range_in_decades": 1.2}, "400 °C": {"prefactor_THz": 41.0, "log10_of_the_rate_per_second": {"r²SCAN": 4.9, "HSE06": 4.7, "DD-PBE0": 4.7, "HISS": 4.0, "HSE06, relaxed": 4.7}, "range_in_decades": 0.9}}}, {"hop": "the vacancy moves", "saddles_on_the_way": 3, "at_the_highest": "a rearrangement on the way", "film's_change": {"furthest_move": "O by 2.97 Å", "move_over_0.5_Å": "5 O and 4 In", "bonds_broken": "9 In–O", "bonds_made": "5 In–O and 1 Sn–O"}, "saddle": {"its_unstable_mode_moves_most": "O", "moving_O's_metals": "In at 2.05 Å (5 O), In at 2.11 Å (6 O), In at 2.49 Å (7 O)", "atoms_within_3.5_Å_of_the_moving_O_xyz": "O 0.00 0.00 0.00; In 0.37 1.79 0.94; In -1.10 -1.02 1.48; O -0.51 -2.42 -0.13; In -0.99 -1.14 -1.99; O 1.06 -1.07 -2.24; In 1.68 -2.14 -0.52; O -1.38 1.18 -2.12; O -0.33 0.92 2.67; O -2.57 0.54 1.37; O 0.43 3.01 -0.78; In -2.97 0.87 -0.59; In 0.74 1.76 -2.52; O 2.51 2.02 1.00; O 2.28 -0.44 2.60", "imaginary_wavenumber_cm⁻¹": 77}, "end": {"metals_about_the_emptied_site": "In3"}, "end_over_the_start_eV": {"r²SCAN": 1.36, "HSE06": 1.39, "DD-PBE0": 1.38, "HISS": 1.53, "HSE06, relaxed": 1.36}, "barrier_eV": {"r²SCAN": 1.65, "HSE06": 1.67, "DD-PBE0": 1.66, "HISS": 1.83, "HSE06, relaxed": 1.66}, "barrier's_range_across_methods": {"eV": 0.17, "percent_of_their_mean": 10}, "zero-point_change_eV": -0.03, "other_saddles_that_slow_it": [{"over_r²SCAN's_highest_eV": {"r²SCAN": -0.11, "HSE06": -0.1, "DD-PBE0": -0.1, "HISS": -0.07}, "imaginary_wavenumber_cm⁻¹": 100, "zero-point_change_eV": -0.03, "prefactor_THz": {"100 °C": 100.0, "250 °C": 100.0, "400 °C": 99.0}}], "rates": {"100 °C": {"prefactor_THz": 270.0, "log10_of_the_rate_per_second": {"r²SCAN": -7.9, "HSE06": -8.1, "DD-PBE0": -8.1, "HISS": -10.3, "HSE06, relaxed": -8.0}, "range_in_decades": 2.4}, "250 °C": {"prefactor_THz": 270.0, "log10_of_the_rate_per_second": {"r²SCAN": -1.6, "HSE06": -1.8, "DD-PBE0": -1.7, "HISS": -3.3, "HSE06, relaxed": -1.7}, "range_in_decades": 1.8}, "400 °C": {"prefactor_THz": 270.0, "log10_of_the_rate_per_second": {"r²SCAN": 1.9, "HSE06": 1.8, "DD-PBE0": 1.8, "HISS": 0.5, "HSE06, relaxed": 1.8}, "range_in_decades": 1.4}}, "notes": ["Its rates count the other saddle given too, while the barrier and the prefactor beside them are those of r²SCAN's highest alone. A height over it is from single points at both saddles, as the search left them, with spin tested only at a narrow gap. Relaxed HSE06 takes HSE06's."]}]}, {"charge": "0", "start": {"vacant_O_site_in_the_perfect_film": {"its_metals_(and_how_many_O_each_has)": "Sn at 2.10 Å (6 O), In at 2.14 Å (6 O), In at 2.17 Å (6 O)", "Bader_charge_e": -1.3, "electron's_potential_energy_over_the_mean_at_O_eV": -0.22}, "trapped_electrons": {"of_the_highest_filled_level": "Sn with 5 O has 11% (and gains 0.45 e), In with 5 O has 11% (and gains 0.34 e), In with 5 O has 10% (and gains 0.34 e)", "closest_of_those_metals": "Sn–In at 3.15 Å, against 3.20 in the perfect film"}}, "search": "14 relaxations at neighbouring places, 7 NEBs and 10 saddles", "ionising": "It can give electrons to the conduction band. In r²SCAN the lowest such way found has its top 0.21 eV over the start. That is only an upper bound, and has no rate, since the band lies well over its true edge at this k-point.", "hops": "None with a converged saddle and its electrons trapped all the way was found within about 3.5 eV, which doesn't show that there is none.", "notes": ["The search went on past any minimum in which its electrons stayed on the same two metals, or in the same lone pair of a Sn, Sb or Ge, and counted that as its own site."]}], "note_on_the_runs": "A run of rough relaxations has up to four, with the time of all and the steps of the longest.", "run_times": ["rough r²SCAN relaxations of a search, in our DFT code, 7 runs (152 atoms): 214 to 740 s each on 4 vCPUs (AMD EPYC).", "rough r²SCAN bands, with their saddles and descents, in our DFT code, 27 runs (152 atoms): 150 to 2,388 s each on 4 vCPUs (AMD EPYC, Intel Xeon).", "r²SCAN saddle search and single point, in our DFT code, 4 runs (152 atoms): 305 to 656 s each on 8 vCPUs (Intel Xeon).", "single points in HSE06, DD-PBE0, HISS, with the search for lower states, in our DFT code, 6 runs (152 atoms): 36 to 96 s each on one H100.", "HSE06 saddle search and single point, in our DFT code, 3 runs (152 atoms): 28 to 64 s each on one H100.", "r²SCAN relaxation and single point, in our DFT code, 3 runs (152 atoms): 144 to 299 s each on 8 vCPUs (AMD EPYC, Intel Xeon).", "HSE06 relaxation and single point, in our DFT code, 3 runs (152 atoms): 28 to 38 s each on one H100.", "the whole cell's rough r²SCAN force constants, by finite differences, in our DFT code, 5 runs (152 atoms): 138 to 172 s each on one H100.", "single points in r²SCAN, HSE06, DD-PBE0, HISS, with the search for lower states, in our DFT code, 2 runs (152 atoms): 37 to 46 s each on one H100."]}